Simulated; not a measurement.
{"series": "Paramagnetic C on a site of O, at the charge +2, with S = 1", "what_changes": "the host or the site, and with them perhaps the atom that holds the spin", "about": "These values are gathered from the members' own records, and the series may have further members that aren't given here. A pair of members is compared in the methods that have both. The methods disagree on it if two put it in opposite orders, each by more than any stated margin, and it's otherwise too close to tell if one is within that margin. Signs are counted likewise. A percentage is null where the mean size is within the margin. Agreement between methods doesn't show that they're right.", "quantities": [{"quantity": "the isotropic hyperfine coupling of ¹³C, in MHz", "methods_and_checks": ["These are calculated by DFT in VASP, in HSE06, a dielectric-dependent PBE0, r²SCAN and PBEsol, all at HSE06's static structure, with no spin–orbit coupling. Even in the hybrids, a small isotropic part can be off by tens of per cent or more for that reason, as each record's tests on radicals show. Each cell has one k-point. For the same spin density a coupling goes as 1/S. Against measured couplings, HSE06's median error in size was 7% for nuclei other than transition-metal guests' own, which passed our check, and 39% for those, which missed it: d³ and d⁵ ions were too small, and the d⁷ and d⁸ ions of Co, Ni and Cu too large."], "members": [{"member": "C_O(+2) in monoclinic ZrO₂", "note": "on site 2 of O's 2 kinds (3 Zr at a mean 2.09 Å in the crystal); another state is close; a small coupling of Zr is rough; never the lowest charge", "HSE06": 65.5, "DD-PBE0": 63.2, "r²SCAN": 116.0}, {"member": "C_O(+2) in rock-salt MgO", "note": "never the lowest charge", "HSE06": 50.2, "DD-PBE0": 57.0, "r²SCAN": 105.0}]}, {"quantity": "the net spin in the space that is nearer to the guest than to any other atom, in electrons", "methods_and_checks": ["These are calculated by DFT in VASP, in HSE06, a dielectric-dependent PBE0, r²SCAN and PBEsol, all at HSE06's static structure, with no spin–orbit coupling. Even in the hybrids, a small isotropic part can be off by tens of per cent or more for that reason, as each record's tests on radicals show. Each cell has one k-point. For the same spin density a coupling goes as 1/S. Against measured couplings, HSE06's median error in size was 7% for nuclei other than transition-metal guests' own, which passed our check, and 39% for those, which missed it: d³ and d⁵ ions were too small, and the d⁷ and d⁸ ions of Co, Ni and Cu too large."], "members": [{"member": "C_O(+2) in monoclinic ZrO₂", "note": "on site 2 of O's 2 kinds (3 Zr at a mean 2.09 Å in the crystal); another state is close; a small coupling of Zr is rough; never the lowest charge", "HSE06": 1.206, "DD-PBE0": 1.193, "r²SCAN": 1.192, "PBEsol": 1.098}, {"member": "C_O(+2) in rock-salt MgO", "note": "never the lowest charge", "HSE06": 1.326, "DD-PBE0": 1.348, "r²SCAN": 1.322, "PBEsol": 1.243}], "agreement": {"margin": 0.02, "all methods": {"on_each_member's_sign": {"agree": 2, "disagree": 0}, "on_each_pair's_order": {"agree": 1, "disagree": 0}}, "DD-PBE0 against HSE06": {"on_each_member's_sign": {"agree": 2, "disagree": 0}, "on_each_pair's_order": {"agree": 1, "disagree": 0}, "mean_difference": 0.0045, "mean_absolute_difference_as_percent_of_the_mean_size": 1.4, "mean_absolute_difference_in_changes_between_members_as_percent_of_their_mean_size": 29.2}, "r²SCAN against HSE06": {"on_each_member's_sign": {"agree": 2, "disagree": 0}, "on_each_pair's_order": {"agree": 1, "disagree": 0}, "mean_difference": -0.009, "mean_absolute_difference_as_percent_of_the_mean_size": 0.7, "mean_absolute_difference_in_changes_between_members_as_percent_of_their_mean_size": 8.3}, "PBEsol against HSE06": {"on_each_member's_sign": {"agree": 2, "disagree": 0}, "on_each_pair's_order": {"agree": 1, "disagree": 0}, "mean_difference": -0.0955, "mean_absolute_difference_as_percent_of_the_mean_size": 7.5, "mean_absolute_difference_in_changes_between_members_as_percent_of_their_mean_size": 20.8}}}]}